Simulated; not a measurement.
{"series": "Thermal ALD from Ti(N(CH3)2)3Cp and Al(CH3)3", "what_changes": "the film or its face", "about": "These values are gathered from the members' own records, and the series may have further members that aren't given here. A pair of members is compared in the methods that have both. The methods disagree on it if two put it in opposite orders, each by more than any stated margin, and it's otherwise too close to tell if one is within that margin. Signs are counted likewise. A percentage is null where the mean size is within the margin. Agreement between methods doesn't show that they're right.", "quantities": [{"quantity": "the lowest temperature at which one dose of the precursor by itself leaves a C atom a nm² in broken ligands, in K", "methods_and_checks": ["Our own mean-field simulations of thermal ALD on one face of the film, every 25 °C from 50 to 650 °C, with rate constants from plane-wave DFT: rev-vdW-DF2's structures and vibrations, and each functional's single points. Doses are 10 Pa of the precursor for 2 s and 100 Pa of each co-reactant for 10 s. optB88-vdW is close kin to rev-vdW-DF2, and RPBE has no dispersion, which can give a molecule a false barrier to landing. The model has only the film's own surface and buries free carbon only where a quantity says so, so it can miss the decomposition that ends a real window. It assumes that by-products never return, so that an uphill cycle can run, that a dose of Si or B limits itself, and that just one layer of a compound film can react in a cycle, and mixes freely. It also assumes that H and a co-reactant's own species don't crowd the precursor's, though in DFT's layers they do. Many windows rest on that, so a note gives rev-vdW-DF2's value with shared crowding where it differs. Each cycle has its own list of steps, whose choice can change a carbon-bearing precursor's growth hundreds of times, and decide whether there is any. A full layer can jam, since a step's products need their whole size in it, which can give a false lack of growth. Growth can be very sensitive to those sizes: making one residue 7% smaller cut one cycle's a hundredfold, and giving fragments that differ only in H their own sizes, in place of one, moved some onsets by over 200 K, in several functionals alike. Growth counts as the film's where it's near its composition, the precursor doesn't go on depositing with its residues, and no one foreign solid stays favoured, with over one atom a nm² of its foreign elements on the face, through all the doses (in unlimited growth, the precursor's) of the last cycle, or of most of the last ones where they swing. One usually is after some dose, so a real film may be impure. Growth doesn't count as self-limited where a longer dose of the precursor, or of a co-reactant with Al or Zn, was found to raise the deposit steeply, to several layers. All four functionals put every checked deposition from a halide, a carbonyl or RuO4 too far uphill, by about half of its enthalpy's mean size, so a lack of growth, or etching, may be false even where they agree. This model missed our pass mark against published processes (70% of each outcome right, and temperatures within 50 K, better than guessing their median and 75% in order). So did an earlier version, whose cases guided its changes. It ran at its own doses, on flat faces, and is fitted to no case, but wasn't built blind to any. Growth counted, self-limited or not, at any temperature that the paper tried, unless one foreign solid stayed favoured. The figures are rev-vdW-DF2's. Its new cases are too few for a pass. Of 6 processes that grew the metal, it grew it in 3, but all of those are just old cases with one more dose. In 6 that grew an oxide or a nitride, it grew no metal, but nothing else either. For 7 precursors, its temperatures of decomposition were a mean 219 K from the published ones (42% of the absolute temperature; +162 K with its sign), or 120 K (23%; +40 K) if their carbon can become graphite, against 85 K for guessing their median. Many of the published ones are only upper bounds, and one is disputed. On the old cases, which are no test of the changes, it grew the metal in 19 of the 24 that did (RPBE in 4, and rev-vdW-DF2 in 2 if every adsorbate crowds every other), and wrongly in 3 of the 11 that didn't. It was off by 78 K (16%; +58 K) in 18 lowest reported temperatures of growth, against 47 K for guessing, and by 267 K (50%; +255 K) in 8 of decomposition, or 126 K (24%; +37 K) with graphite, against 86 K. Temperatures outside 50 to 650 °C count as those ends, and without graphite 9 of the 15 precursors didn't decompose below 650 °C. Most of the processes that grew the metal burn the ligands of Ru, Rh or Ir, and none confirms the model's growth from a chloride, or of a silicide or an aluminide. The model also missed our pass mark on published processes for Co, Cu, Ni, Pt, W and four nitrides, with no silicide or aluminide among them. They were listed beforehand, but the model was then changed after runs on closely related cycles, and a few weren't calculated. In rev-vdW-DF2 it grew the metal in 13 of 15 that did (7 if every adsorbate crowds every other, and 4 in RPBE), though two of those were only a Cu precursor's own decomposition. The count stayed at 13 until more of nitrogen's steps were added, which made it 14, but that came after these results had been seen, so the gain is no test. It grew the metal in just 2 of 12 more that had been set aside as poorer tests. It grew a conducting nitride in 2 of 10 that did, and only from 450 °C. Of 28 that gave an oxide, another nitride or nothing, it wrongly grew the conductor in 11 (4 with that crowding), and nothing in 14. With O₂ or O₃ as the only co-reactant, all 12 processes of Co, Cu, Ni and W really gave oxides, but it gave the metal in 7. It was off by a mean 122 K (23% of the absolute temperature; +89 K with its sign) in 11 lowest reported temperatures of growth, most of all on the nitrides, against 79 K for guessing their median. In 11 temperatures of decomposition, many only bounds and none on Cu or Ni, it was off by 264 K (51%; +264 K), or 135 K (26%; +84 K) with graphite, against 66 K. Those figures count as 650 °C the 2 that didn't grow below that, and the 7 that didn't decompose (1 with graphite)."], "members": [{"member": "Al₃Ti(110)", "note": "None up to 923 K in RPBE. The precursor's carbon has no sink in the model's main runs, so any that stays shuts the face, and limits the growth by assumption. A lack of deposition by the precursor alone, or a window's upper end, is therefore no sign that it's stable. In the other limit, if its carbon can also become graphite with no barrier, which may be too easy, the precursor alone still stops up to 650 °C in rev-vdW-DF2. Other residues, or fragments that don't reach bare C, can still shut the face, so that is no sign of stability either. Near or below the simulated amounts of C*, DFT's layers rebuild the face or react, so their saturation is unsure, and a real face may go on reacting.", "rev-vdW-DF2": 398.0, "r²SCAN+rVV10": 423.0, "optB88-vdW": 423.0}, {"member": "γ-TiAl(110)", "note": "None up to 923 K in RPBE. Perhaps lower in rev-vdW-DF2 and r²SCAN+rVV10. With shared crowding, 348 K. The precursor's carbon has no sink in the model's main runs, so any that stays shuts the face, and limits the growth by assumption. A lack of deposition by the precursor alone, or a window's upper end, is therefore no sign that it's stable. In the other limit, if its carbon can also become graphite with no barrier, which may be too easy, the precursor alone still stops up to 650 °C in rev-vdW-DF2. Other residues, or fragments that don't reach bare C, can still shut the face, so that is no sign of stability either. Near or below the simulated amounts of C*, DFT's layers rebuild the face or react, so their saturation is unsure, and a real face may go on reacting.", "rev-vdW-DF2": 323.0, "r²SCAN+rVV10": 323.0, "optB88-vdW": 348.0}], "agreement": {"margin": 25.0, "all methods": {"on_each_member's_sign": {"agree": 2, "disagree": 0}, "on_each_pair's_order": {"agree": 1, "disagree": 0}}, "r²SCAN+rVV10 against rev-vdW-DF2": {"on_each_member's_sign": {"agree": 2, "disagree": 0}, "on_each_pair's_order": {"agree": 1, "disagree": 0}, "mean_difference": 12.5, "mean_absolute_difference_as_percent_of_the_mean_size": 3.5, "mean_absolute_difference_in_changes_between_members_as_percent_of_their_mean_size": 33.3}, "optB88-vdW against rev-vdW-DF2": {"on_each_member's_sign": {"agree": 2, "disagree": 0}, "on_each_pair's_order": {"agree": 1, "disagree": 0}, "mean_difference": 25.0, "mean_absolute_difference_as_percent_of_the_mean_size": 6.9, "mean_absolute_difference_in_changes_between_members_as_percent_of_their_mean_size": 0.0}}}, {"quantity": "the width of the film's window of self-limited growth up to 400 °C, in K (25 for each temperature in it)", "methods_and_checks": ["Our own mean-field simulations of thermal ALD on one face of the film, every 25 °C from 50 to 650 °C, with rate constants from plane-wave DFT: rev-vdW-DF2's structures and vibrations, and each functional's single points. Doses are 10 Pa of the precursor for 2 s and 100 Pa of each co-reactant for 10 s. optB88-vdW is close kin to rev-vdW-DF2, and RPBE has no dispersion, which can give a molecule a false barrier to landing. The model has only the film's own surface and buries free carbon only where a quantity says so, so it can miss the decomposition that ends a real window. It assumes that by-products never return, so that an uphill cycle can run, that a dose of Si or B limits itself, and that just one layer of a compound film can react in a cycle, and mixes freely. It also assumes that H and a co-reactant's own species don't crowd the precursor's, though in DFT's layers they do. Many windows rest on that, so a note gives rev-vdW-DF2's value with shared crowding where it differs. Each cycle has its own list of steps, whose choice can change a carbon-bearing precursor's growth hundreds of times, and decide whether there is any. A full layer can jam, since a step's products need their whole size in it, which can give a false lack of growth. Growth can be very sensitive to those sizes: making one residue 7% smaller cut one cycle's a hundredfold, and giving fragments that differ only in H their own sizes, in place of one, moved some onsets by over 200 K, in several functionals alike. Growth counts as the film's where it's near its composition, the precursor doesn't go on depositing with its residues, and no one foreign solid stays favoured, with over one atom a nm² of its foreign elements on the face, through all the doses (in unlimited growth, the precursor's) of the last cycle, or of most of the last ones where they swing. One usually is after some dose, so a real film may be impure. Growth doesn't count as self-limited where a longer dose of the precursor, or of a co-reactant with Al or Zn, was found to raise the deposit steeply, to several layers. All four functionals put every checked deposition from a halide, a carbonyl or RuO4 too far uphill, by about half of its enthalpy's mean size, so a lack of growth, or etching, may be false even where they agree. This model missed our pass mark against published processes (70% of each outcome right, and temperatures within 50 K, better than guessing their median and 75% in order). So did an earlier version, whose cases guided its changes. It ran at its own doses, on flat faces, and is fitted to no case, but wasn't built blind to any. Growth counted, self-limited or not, at any temperature that the paper tried, unless one foreign solid stayed favoured. The figures are rev-vdW-DF2's. Its new cases are too few for a pass. Of 6 processes that grew the metal, it grew it in 3, but all of those are just old cases with one more dose. In 6 that grew an oxide or a nitride, it grew no metal, but nothing else either. For 7 precursors, its temperatures of decomposition were a mean 219 K from the published ones (42% of the absolute temperature; +162 K with its sign), or 120 K (23%; +40 K) if their carbon can become graphite, against 85 K for guessing their median. Many of the published ones are only upper bounds, and one is disputed. On the old cases, which are no test of the changes, it grew the metal in 19 of the 24 that did (RPBE in 4, and rev-vdW-DF2 in 2 if every adsorbate crowds every other), and wrongly in 3 of the 11 that didn't. It was off by 78 K (16%; +58 K) in 18 lowest reported temperatures of growth, against 47 K for guessing, and by 267 K (50%; +255 K) in 8 of decomposition, or 126 K (24%; +37 K) with graphite, against 86 K. Temperatures outside 50 to 650 °C count as those ends, and without graphite 9 of the 15 precursors didn't decompose below 650 °C. Most of the processes that grew the metal burn the ligands of Ru, Rh or Ir, and none confirms the model's growth from a chloride, or of a silicide or an aluminide. The model also missed our pass mark on published processes for Co, Cu, Ni, Pt, W and four nitrides, with no silicide or aluminide among them. They were listed beforehand, but the model was then changed after runs on closely related cycles, and a few weren't calculated. In rev-vdW-DF2 it grew the metal in 13 of 15 that did (7 if every adsorbate crowds every other, and 4 in RPBE), though two of those were only a Cu precursor's own decomposition. The count stayed at 13 until more of nitrogen's steps were added, which made it 14, but that came after these results had been seen, so the gain is no test. It grew the metal in just 2 of 12 more that had been set aside as poorer tests. It grew a conducting nitride in 2 of 10 that did, and only from 450 °C. Of 28 that gave an oxide, another nitride or nothing, it wrongly grew the conductor in 11 (4 with that crowding), and nothing in 14. With O₂ or O₃ as the only co-reactant, all 12 processes of Co, Cu, Ni and W really gave oxides, but it gave the metal in 7. It was off by a mean 122 K (23% of the absolute temperature; +89 K with its sign) in 11 lowest reported temperatures of growth, most of all on the nitrides, against 79 K for guessing their median. In 11 temperatures of decomposition, many only bounds and none on Cu or Ni, it was off by 264 K (51%; +264 K), or 135 K (26%; +84 K) with graphite, against 66 K. Those figures count as 650 °C the 2 that didn't grow below that, and the 7 that didn't decompose (1 with graphite)."], "members": [{"member": "Al₃Ti(110)", "note": "The precursor's carbon has no sink in the model's main runs, so any that stays shuts the face, and limits the growth by assumption. A lack of deposition by the precursor alone, or a window's upper end, is therefore no sign that it's stable. In the other limit, if its carbon can also become graphite with no barrier, which may be too easy, the precursor alone still stops up to 650 °C in rev-vdW-DF2. Other residues, or fragments that don't reach bare C, can still shut the face, so that is no sign of stability either. Near or below the simulated amounts of C*, DFT's layers rebuild the face or react, so their saturation is unsure, and a real face may go on reacting.", "rev-vdW-DF2": 0.0, "r²SCAN+rVV10": 0.0, "optB88-vdW": 0.0, "RPBE": 0.0}, {"member": "γ-TiAl(110)", "note": "The precursor's carbon has no sink in the model's main runs, so any that stays shuts the face, and limits the growth by assumption. A lack of deposition by the precursor alone, or a window's upper end, is therefore no sign that it's stable. In the other limit, if its carbon can also become graphite with no barrier, which may be too easy, the precursor alone still stops up to 650 °C in rev-vdW-DF2. Other residues, or fragments that don't reach bare C, can still shut the face, so that is no sign of stability either. Near or below the simulated amounts of C*, DFT's layers rebuild the face or react, so their saturation is unsure, and a real face may go on reacting.", "rev-vdW-DF2": 0.0, "r²SCAN+rVV10": 0.0, "optB88-vdW": 0.0, "RPBE": 0.0}], "agreement": {"margin": 25.0, "all methods but RPBE": {"on_each_member's_sign": {"agree": 0, "disagree": 0, "too_close_to_tell": 2}, "on_each_pair's_order": {"agree": 0, "disagree": 0, "too_close_to_tell": 1}}, "all methods": {"on_each_member's_sign": {"agree": 0, "disagree": 0, "too_close_to_tell": 2}, "on_each_pair's_order": {"agree": 0, "disagree": 0, "too_close_to_tell": 1}}, "r²SCAN+rVV10 against rev-vdW-DF2": {"on_each_member's_sign": {"agree": 0, "disagree": 0, "too_close_to_tell": 2}, "on_each_pair's_order": {"agree": 0, "disagree": 0, "too_close_to_tell": 1}, "mean_difference": 0.0, "mean_absolute_difference_as_percent_of_the_mean_size": null, "mean_absolute_difference_in_changes_between_members_as_percent_of_their_mean_size": null}, "optB88-vdW against rev-vdW-DF2": {"on_each_member's_sign": {"agree": 0, "disagree": 0, "too_close_to_tell": 2}, "on_each_pair's_order": {"agree": 0, "disagree": 0, "too_close_to_tell": 1}, "mean_difference": 0.0, "mean_absolute_difference_as_percent_of_the_mean_size": null, "mean_absolute_difference_in_changes_between_members_as_percent_of_their_mean_size": null}, "RPBE against rev-vdW-DF2": {"on_each_member's_sign": {"agree": 0, "disagree": 0, "too_close_to_tell": 2}, "on_each_pair's_order": {"agree": 0, "disagree": 0, "too_close_to_tell": 1}, "mean_difference": 0.0, "mean_absolute_difference_as_percent_of_the_mean_size": null, "mean_absolute_difference_in_changes_between_members_as_percent_of_their_mean_size": null}}}]}